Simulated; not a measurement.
{"series": "Reactions at a model of a twofold Si, which is a silylene (silica, as SiH3OSiOSiH3): insertion", "what_changes": "the molecule", "about": "These values are gathered from the members' own records, and the series may have further members that aren't given here. A pair of members is compared in the methods that have both. The methods disagree on it if two put it in opposite orders, each by more than any stated margin, and it's otherwise too close to tell if one is within that margin. Signs are counted likewise. A percentage is null where the mean size is within the margin. Agreement between methods doesn't show that they're right.", "quantities": [{"quantity": "the reaction's enthalpy at 298 K, in kJ/mol", "methods_and_checks": ["Single points in def2-TZVPD in PySCF, on ωB97X-D3(BJ) structures (or in a few cases ωB97X-V's) that the learned potential OrbMol-v2 proposed, with harmonic thermal terms. Each is one reaction of free molecules in the gas, which was listed by rule, and the pair may react faster in another way. Against measurements on small molecules, ωB97M-V missed three of our five marks. Its reaction enthalpies are off by 7 kJ/mol on average (8%) in 27 cases with no transition metal, which passed, and by 20 (24%) in 14 with one, which missed. Its 16 rates of abstraction are off threefold on average, which passed. Its 12 other rates are off twentyfold, and their changes between like cases by 106%, which missed. The worst are its only two of transition metals: Ti(NMe2)4 with NH3 is ten million times too slow, for no known reason, and Fe(CO)4 with H2, which changes spin, 20,000 times too fast. Its 20 activation energies are off by 7 kJ/mol (42%), which missed. In that order CCSD(T), which lacks that Ti case, is off by 6%, 16%, elevenfold, eightfold and 21%. Four more cases have no calculated rate. Nearly all the rates are of silanes and germanes, and none is of Mo, W, Ru, Rh or Ir, nor of an exchange between centres, a silylation, an addition to an oxo or a transfer of O. The second reactant is a small molecule that stands for one site of a surface, and its other groups only cap the bonds that would go on into the solid. It's free in the gas, so it lacks the solid's stiffness, crowding and neighbouring sites, and a cap that bends round and binds can set a value or a trend. Each molecule is taken as a monomer, though some dimerise, as many of Al's do. No site's model was checked against a measurement on a surface. So a small difference between two sites may be chance."], "members": [{"note": "In the product the new group has bent back and binds the metal again (Al–H 2.10 Å, order 0.17), which lowers its enthalpy and entropy. A surface may not allow that, unless it's by a neighbouring group of the site itself.", "ωB97M-V": -120.6, "PW6B95-D3(BJ)": -136.2, "PBE0-D3(BJ)": -153.2, "r²SCAN-D4": -150.8}, {"note": "In the product the new group has bent back and binds the metal again (Al–H 2.27 Å, order 0.13), which lowers its enthalpy and entropy. A surface may not allow that, unless it's by a neighbouring group of the site itself. Its own record has other doubts.", "ωB97M-V": -121.9, "PW6B95-D3(BJ)": -135.9, "PBE0-D3(BJ)": -152.5, "r²SCAN-D4": -150.1}, {"ωB97M-V": -239.3, "PW6B95-D3(BJ)": -242.7, "PBE0-D3(BJ)": -252.7, "r²SCAN-D4": -263.8}, {"ωB97M-V": -292.1, "PW6B95-D3(BJ)": -295.4, "PBE0-D3(BJ)": -298.3, "r²SCAN-D4": -318.2}, {"note": "Its own record has doubts.", "ωB97M-V": -158.9, "PW6B95-D3(BJ)": -172.3, "PBE0-D3(BJ)": -185.8, "r²SCAN-D4": -177.8}, {"note": "Its own record has doubts.", "ωB97M-V": -173.0, "PW6B95-D3(BJ)": -185.4, "PBE0-D3(BJ)": -200.4, "r²SCAN-D4": -193.4}, {"note": "Its own record has doubts.", "ωB97M-V": -160.8, "PW6B95-D3(BJ)": -175.2, "PBE0-D3(BJ)": -187.6, "r²SCAN-D4": -179.9}, {"note": "In the product the new group has bent back and binds the metal again (Hf–O 2.22 Å, order 0.40), which lowers its enthalpy and entropy. A surface may not allow that, unless it's by a neighbouring group of the site itself. Its own record has other doubts.", "ωB97M-V": -42.7, "PW6B95-D3(BJ)": -51.1, "PBE0-D3(BJ)": -60.5, "r²SCAN-D4": -57.6}, {"note": "Its own record has doubts.", "ωB97M-V": -101.0, "PW6B95-D3(BJ)": -110.5, "PBE0-D3(BJ)": -124.5, "r²SCAN-D4": -117.6}, {"note": "Its own record has doubts.", "ωB97M-V": -57.2, "PW6B95-D3(BJ)": -64.8, "PBE0-D3(BJ)": -80.0, "r²SCAN-D4": -74.8}, {"note": "In the product the new group has bent back and binds the metal again (Hf–I 2.89 Å, order 0.66; Hf–H 2.32 Å, order 0.17), which lowers its enthalpy and entropy. A surface may not allow that, unless it's by a neighbouring group of the site itself. Its own record has other doubts.", "ωB97M-V": -58.2, "PW6B95-D3(BJ)": -79.1, "PBE0-D3(BJ)": -83.0, "r²SCAN-D4": -66.9}, {"note": "In the product the new group has bent back and binds the metal again (Mo–Cl 2.78 Å, order 0.34), which lowers its enthalpy and entropy. A surface may not allow that, unless it's by a neighbouring group of the site itself. Its own record has other doubts.", "ωB97M-V": -223.7, "PW6B95-D3(BJ)": -223.4, "PBE0-D3(BJ)": -229.3, "r²SCAN-D4": -216.0}, {"ωB97M-V": -187.9, "PW6B95-D3(BJ)": -199.6, "PBE0-D3(BJ)": -205.0, "r²SCAN-D4": -198.4}, {"note": "Its own record has doubts.", "ωB97M-V": -117.5, "PW6B95-D3(BJ)": -120.4, "PBE0-D3(BJ)": -134.2, "r²SCAN-D4": -126.1}, {"note": "Its own record has doubts.", "ωB97M-V": -225.4, "PW6B95-D3(BJ)": -219.4, "PBE0-D3(BJ)": -228.5, "r²SCAN-D4": -212.7}, {"ωB97M-V": -202.4, "PW6B95-D3(BJ)": -206.8, "PBE0-D3(BJ)": -209.1, "r²SCAN-D4": -199.7}, {"ωB97M-V": -118.3, "PW6B95-D3(BJ)": -129.0, "PBE0-D3(BJ)": -147.3, "r²SCAN-D4": -147.0}, {"ωB97M-V": -133.9, "PW6B95-D3(BJ)": -147.2, "PBE0-D3(BJ)": -162.2, "r²SCAN-D4": -161.7}, {"note": "In the product the new group has bent back and binds the metal again (W–Cl 2.73 Å, order 0.34), which lowers its enthalpy and entropy. A surface may not allow that, unless it's by a neighbouring group of the site itself. Its own record has other doubts.", "ωB97M-V": -182.8, "PW6B95-D3(BJ)": -188.7, "PBE0-D3(BJ)": -195.6, "r²SCAN-D4": -187.9}, {"ωB97M-V": -131.5, "PW6B95-D3(BJ)": -141.2, "PBE0-D3(BJ)": -143.0, "r²SCAN-D4": -138.2}]}, {"quantity": "the enthalpy of the fastest path's highest saddle over the free reactants at 298 K, in kJ/mol", "methods_and_checks": ["Single points in def2-TZVPD in PySCF, on ωB97X-D3(BJ) structures (or in a few cases ωB97X-V's) that the learned potential OrbMol-v2 proposed, with harmonic thermal terms. Each is one reaction of free molecules in the gas, which was listed by rule, and the pair may react faster in another way. Against measurements on small molecules, ωB97M-V missed three of our five marks. Its reaction enthalpies are off by 7 kJ/mol on average (8%) in 27 cases with no transition metal, which passed, and by 20 (24%) in 14 with one, which missed. Its 16 rates of abstraction are off threefold on average, which passed. Its 12 other rates are off twentyfold, and their changes between like cases by 106%, which missed. The worst are its only two of transition metals: Ti(NMe2)4 with NH3 is ten million times too slow, for no known reason, and Fe(CO)4 with H2, which changes spin, 20,000 times too fast. Its 20 activation energies are off by 7 kJ/mol (42%), which missed. In that order CCSD(T), which lacks that Ti case, is off by 6%, 16%, elevenfold, eightfold and 21%. Four more cases have no calculated rate. Nearly all the rates are of silanes and germanes, and none is of Mo, W, Ru, Rh or Ir, nor of an exchange between centres, a silylation, an addition to an oxo or a transfer of O. The second reactant is a small molecule that stands for one site of a surface, and its other groups only cap the bonds that would go on into the solid. It's free in the gas, so it lacks the solid's stiffness, crowding and neighbouring sites, and a cap that bends round and binds can set a value or a trend. Each molecule is taken as a monomer, though some dimerise, as many of Al's do. No site's model was checked against a measurement on a surface. So a small difference between two sites may be chance."]}]}